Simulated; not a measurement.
{"series": "Adsorption of compounds of Mo on amorphous SiO₂ with 2.1 OSiMe₃ and 2.1 OH per nm²", "what_changes": "the ligands", "about": "These values are gathered from the members' own records, and the series may have further members that aren't given here. A pair of members is compared in the methods that have both. The methods disagree on it if two put it in opposite orders, each by more than any stated margin, and it's otherwise too close to tell if one is within that margin. Signs are counted likewise. A percentage is null where the mean size is within the margin. Agreement between methods doesn't show that they're right.", "quantities": [{"quantity": "adsorption energy, in eV", "methods_and_checks": ["Plane-wave PAW DFT, with one adsorbate in a periodic slab's cell. A learned potential proposed the poses, r²SCAN+rVV10 relaxed the best, and the other functionals took its lowest structure, which they relaxed again on metals and left as it was elsewhere, so another form may be lower in them. Each value is for the lowest structure found in which the adsorbate stays whole, counted from the clean slab and the free adsorbate, and is negative for binding. A member that reacted in every start, or in effect in its lowest structure, is missing. Reactions weren't searched for and no barrier was calculated, so a member with no remark on a lower product may be only metastable too. Members can also differ in their cell, as each one's coverage shows, and unlike surfaces in their slab's thickness and in how fully they're ended."], "members": [{"member": "MoOCl4", "note": "0.7 per nm²; no bond to the surface, reaching below the outermost atoms; counted from a metastable form of the clean slab; its class is unchecked against measurements", "r²SCAN+rVV10": -0.6, "rev-vdW-DF2": -0.54, "RPBE-D3": -0.63, "HSE06-D3": -0.78, "ωB97M-V": -0.65}, {"member": "MoCl5", "note": "0.7 per nm²; Mo bonded to the surface's O at 2.32 Å, hydrogen-bonded, reaching below the outermost atoms; counted from a metastable form of the clean slab; its class is unchecked against measurements; its own record has a doubt", "r²SCAN+rVV10": -0.88, "rev-vdW-DF2": -0.63, "RPBE-D3": -0.57, "HSE06-D3": -0.95, "ωB97M-V": -0.98}, {"member": "MoF6", "note": "0.7 per nm²; Mo bonded to the surface's O at 2.20 Å, hydrogen-bonded, reaching below the outermost atoms; counted from a metastable form of the clean slab; the search also met a lower product of a reaction, at -1.00 eV in r²SCAN+rVV10; its class is unchecked against measurements; its own record has a doubt", "r²SCAN+rVV10": -0.65, "rev-vdW-DF2": -0.21, "RPBE-D3": 0.13, "HSE06-D3": -0.43, "ωB97M-V": -0.62}, {"member": "Mo(CO)6", "note": "0.7 per nm²; no bond to the surface, reaching below the outermost atoms; counted from a metastable form of the clean slab; its class is unchecked against measurements", "r²SCAN+rVV10": -0.69, "rev-vdW-DF2": -0.58, "RPBE-D3": -0.65, "HSE06-D3": -0.76, "ωB97M-V": -0.75}, {"member": "Mo(C6H6)2", "note": "0.7 per nm²; no bond to the surface, reaching below the outermost atoms; counted from a metastable form of the clean slab; its class is unchecked against measurements", "r²SCAN+rVV10": -0.89, "rev-vdW-DF2": -0.74, "RPBE-D3": -0.76, "HSE06-D3": -0.94, "ωB97M-V": -1.02}, {"member": "Mo(NMe2)4", "note": "0.7 per nm²; no bond to the surface, reaching below the outermost atoms; counted from a metastable form of the clean slab; its class is unchecked against measurements", "r²SCAN+rVV10": -0.73, "rev-vdW-DF2": -0.65, "RPBE-D3": -0.78, "HSE06-D3": -0.83, "ωB97M-V": -0.81}, {"member": "Mo(NtBu)2(NMe2)2", "note": "0.7 per nm²; no bond to the surface, reaching below the outermost atoms; counted from a metastable form of the clean slab; its class is unchecked against measurements", "r²SCAN+rVV10": -0.99, "rev-vdW-DF2": -0.75, "RPBE-D3": -0.88, "HSE06-D3": -1.03, "ωB97M-V": -1.16}], "agreement": {"margin": 0.05, "all methods": {"on_each_member's_sign": {"agree": 6, "disagree": 1}, "on_each_pair's_order": {"agree": 10, "disagree": 3, "too_close_to_tell": 8}}, "rev-vdW-DF2 against r²SCAN+rVV10": {"on_each_member's_sign": {"agree": 7, "disagree": 0}, "on_each_pair's_order": {"agree": 13, "disagree": 0, "too_close_to_tell": 8}, "mean_difference": 0.19, "mean_absolute_difference_as_percent_of_the_mean_size": 24.5, "mean_absolute_difference_in_changes_between_members_as_percent_of_their_mean_size": 87.5}, "RPBE-D3 against r²SCAN+rVV10": {"on_each_member's_sign": {"agree": 6, "disagree": 1}, "on_each_pair's_order": {"agree": 12, "disagree": 3, "too_close_to_tell": 6}, "mean_difference": 0.184, "mean_absolute_difference_as_percent_of_the_mean_size": 26.7, "mean_absolute_difference_in_changes_between_members_as_percent_of_their_mean_size": 177.2}, "HSE06-D3 against r²SCAN+rVV10": {"on_each_member's_sign": {"agree": 7, "disagree": 0}, "on_each_pair's_order": {"agree": 15, "disagree": 0, "too_close_to_tell": 6}, "mean_difference": -0.0414, "mean_absolute_difference_as_percent_of_the_mean_size": 13.4, "mean_absolute_difference_in_changes_between_members_as_percent_of_their_mean_size": 72.8}, "ωB97M-V against r²SCAN+rVV10": {"on_each_member's_sign": {"agree": 7, "disagree": 0}, "on_each_pair's_order": {"agree": 17, "disagree": 0, "too_close_to_tell": 4}, "mean_difference": -0.08, "mean_absolute_difference_as_percent_of_the_mean_size": 11.4, "mean_absolute_difference_in_changes_between_members_as_percent_of_their_mean_size": 43.5}}}]}